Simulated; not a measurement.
{"series": "On surfaces of HfF₄, a metal atom takes 2 NH₃", "what_changes": "the face or the site", "about": "These values are gathered from the members' own records, and the series may have further members that aren't given here. A pair of members is compared in the methods that have both. The methods disagree on it if two put it in opposite orders, each by more than any stated margin, and it's otherwise too close to tell if one is within that margin. Signs are counted likewise. A percentage is null where the mean size is within the margin. Agreement between methods doesn't show that they're right.", "quantities": [{"quantity": "the energy to take up the last ligand, in eV", "methods_and_checks": ["A model of a step in thermal atomic layer etching. Materials and reagents are varied systematically, so this pair needn't be a known or workable etch. Each value is the energy of its equation's right side less the left, so a large positive one is a very unfavourable step. What isn't in square brackets is a gas. Each gas is the one written molecule, though some would condense or form dimers, as those of Al and Ga do strongly. Plane-wave PAW DFT, with no zero-point terms. Learned potentials proposed the structures, r²SCAN+rVV10 converged them, and any other method is a single point on those. RPBE has no dispersion term, so can put a state that dispersion binds, as it does a large adsorbed molecule, far too high. This sort of step hasn't been checked against measurements on surfaces. With two or more ligands on the atom, one search alone can miss a far lower form. "], "members": [{"member": "HfF₄(100)", "note": "[Hf with 1 NH₃] + NH₃ → [Hf with 2 NH₃].", "r²SCAN+rVV10": -1.21, "HSE06-D3(BJ)": -1.06, "rev-vdW-DF2": -1.02, "RPBE": -0.35, "ωB97M-V": -1.17}, {"member": "HfF₄(100) with one added HfF₄ unit", "note": "[Hf with 1 NH₃] + NH₃ → [Hf with 2 NH₃]. It starts from a rebuilt surface, 0.09 eV below the prepared one in r²SCAN+rVV10, in which the Hf atom has 6 F as neighbours. HSE06-D3(BJ), rev-vdW-DF2 and above all RPBE put the prepared surface below the rebuilt one, which shifts their values wherever only one side is rebuilt. With 1 NH₃, 1 of the surface's own F has gone to a new site, and that state's energy includes this, on which the methods can differ much. With 2 NH₃, 1 of the surface's own F has gone to a new site, and that state's energy includes this, on which the methods can differ much.", "r²SCAN+rVV10": -1.62, "HSE06-D3(BJ)": -1.51, "rev-vdW-DF2": -1.45, "RPBE": -0.9, "ωB97M-V": -1.63}, {"member": "amorphous HfF₄", "note": "[Hf with 1 NH₃] + NH₃ → [Hf with 2 NH₃]. Its own record lists a doubt.", "r²SCAN+rVV10": -1.17, "HSE06-D3(BJ)": -1.08, "rev-vdW-DF2": -1.01, "RPBE": -0.41, "ωB97M-V": -1.12}], "agreement": {"margin": 0.03, "all methods but RPBE": {"on_each_member's_sign": {"agree": 3, "disagree": 0}, "on_each_pair's_order": {"agree": 2, "disagree": 0, "too_close_to_tell": 1}}, "all methods": {"on_each_member's_sign": {"agree": 3, "disagree": 0}, "on_each_pair's_order": {"agree": 2, "disagree": 1}}, "HSE06-D3(BJ) against r²SCAN+rVV10": {"on_each_member's_sign": {"agree": 3, "disagree": 0}, "on_each_pair's_order": {"agree": 2, "disagree": 0, "too_close_to_tell": 1}, "mean_difference": 0.117, "mean_absolute_difference_as_percent_of_the_mean_size": 8.7, "mean_absolute_difference_in_changes_between_members_as_percent_of_their_mean_size": 13.3}, "rev-vdW-DF2 against r²SCAN+rVV10": {"on_each_member's_sign": {"agree": 3, "disagree": 0}, "on_each_pair's_order": {"agree": 2, "disagree": 0, "too_close_to_tell": 1}, "mean_difference": 0.173, "mean_absolute_difference_as_percent_of_the_mean_size": 13.0, "mean_absolute_difference_in_changes_between_members_as_percent_of_their_mean_size": 6.7}, "ωB97M-V against r²SCAN+rVV10": {"on_each_member's_sign": {"agree": 3, "disagree": 0}, "on_each_pair's_order": {"agree": 3, "disagree": 0}, "mean_difference": 0.0267, "mean_absolute_difference_as_percent_of_the_mean_size": 2.5, "mean_absolute_difference_in_changes_between_members_as_percent_of_their_mean_size": 13.3}, "RPBE against r²SCAN+rVV10": {"on_each_member's_sign": {"agree": 3, "disagree": 0}, "on_each_pair's_order": {"agree": 2, "disagree": 1}, "mean_difference": 0.78, "mean_absolute_difference_as_percent_of_the_mean_size": 58.5, "mean_absolute_difference_in_changes_between_members_as_percent_of_their_mean_size": 31.1}}}, {"quantity": "the energy for the atom to leave with its ligands, in eV", "methods_and_checks": ["A model of a step in thermal atomic layer etching. Materials and reagents are varied systematically, so this pair needn't be a known or workable etch. Each value is the energy of its equation's right side less the left, so a large positive one is a very unfavourable step. What isn't in square brackets is a gas. Each gas is the one written molecule, though some would condense or form dimers, as those of Al and Ga do strongly. Plane-wave PAW DFT, with no zero-point terms. Learned potentials proposed the structures, r²SCAN+rVV10 converged them, and any other method is a single point on those. RPBE has no dispersion term, so can put a state that dispersion binds, as it does a large adsorbed molecule, far too high. This sort of step hasn't been checked against measurements on surfaces. With two or more ligands on the atom, one search alone can miss a far lower form. "], "members": [{"member": "HfF₄(100)", "note": "[Hf with 2 NH₃] → [vacancy] + HfF₄(NH₃)₂.", "r²SCAN+rVV10": 4.54, "HSE06-D3(BJ)": 4.03, "rev-vdW-DF2": 3.46, "RPBE": 0.81, "ωB97M-V": 4.55}, {"member": "HfF₄(100) with one added HfF₄ unit", "note": "[Hf with 2 NH₃] → [vacancy] + HfF₄(NH₃)₂. It starts from a rebuilt surface, 0.09 eV below the prepared one in r²SCAN+rVV10, in which the Hf atom has 6 F as neighbours. HSE06-D3(BJ), rev-vdW-DF2 and above all RPBE put the prepared surface below the rebuilt one, which shifts their values wherever only one side is rebuilt. With 2 NH₃, 1 of the surface's own F has gone to a new site, and that state's energy includes this, on which the methods can differ much.", "r²SCAN+rVV10": 3.44, "HSE06-D3(BJ)": 2.92, "rev-vdW-DF2": 2.53, "RPBE": 0.26, "ωB97M-V": 3.44}, {"member": "amorphous HfF₄", "note": "[Hf with 2 NH₃] → [vacancy] + HfF₄(NH₃)₂. Its own record lists a doubt.", "r²SCAN+rVV10": 3.87, "HSE06-D3(BJ)": 3.56, "rev-vdW-DF2": 3.0, "ωB97M-V": 3.87}]}, {"quantity": "the energy of the whole removal from this site, in eV", "methods_and_checks": ["A model of a step in thermal atomic layer etching. Materials and reagents are varied systematically, so this pair needn't be a known or workable etch. Each value is the energy of its equation's right side less the left, so a large positive one is a very unfavourable step. What isn't in square brackets is a gas. Each gas is the one written molecule, though some would condense or form dimers, as those of Al and Ga do strongly. Plane-wave PAW DFT, with no zero-point terms. Learned potentials proposed the structures, r²SCAN+rVV10 converged them, and any other method is a single point on those. RPBE has no dispersion term, so can put a state that dispersion binds, as it does a large adsorbed molecule, far too high. This sort of step hasn't been checked against measurements on surfaces. With two or more ligands on the atom, one search alone can miss a far lower form. "], "members": [{"member": "HfF₄(100)", "note": "[surface] + 2 NH₃ → [vacancy] + HfF₄(NH₃)₂.", "r²SCAN+rVV10": 1.6, "HSE06-D3(BJ)": 1.33, "rev-vdW-DF2": 0.91, "RPBE": -0.44, "ωB97M-V": 1.66}, {"member": "HfF₄(100) with one added HfF₄ unit", "note": "[surface] + 2 NH₃ → [vacancy] + HfF₄(NH₃)₂. It starts from a rebuilt surface, 0.09 eV below the prepared one in r²SCAN+rVV10, in which the Hf atom has 6 F as neighbours. HSE06-D3(BJ), rev-vdW-DF2 and above all RPBE put the prepared surface below the rebuilt one, which shifts their values wherever only one side is rebuilt.", "r²SCAN+rVV10": 0.17, "ωB97M-V": 0.24}, {"member": "amorphous HfF₄", "note": "[surface] + 2 NH₃ → [vacancy] + HfF₄(NH₃)₂. Its own record lists a doubt.", "r²SCAN+rVV10": 0.95, "HSE06-D3(BJ)": 0.82, "rev-vdW-DF2": 0.45, "ωB97M-V": 1.03}]}]}